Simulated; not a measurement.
{"property": "nucleation of a metal on a surface: a small cluster, flat against heaped", "metal": "Cu", "atoms": 4, "substrate": "bare AlN(10-10)", "series": ["Cu clusters on bare AlN(10-10), by the number of atoms", "Clusters of 4 atoms on bare AlN(10-10), by the metal", "Clusters of 4 Cu atoms, by the substrate"], "slab": "The slab was cut from the bulk crystal, with 4 bilayers and a bare, relaxed back. The lowest 2 are held. Its cell has 96 atoms.", "method": "Plane-wave PAW DFT, with a dipole correction, a 2×2 k-mesh and 0.03 eV of Gaussian smearing, from which the energies are extrapolated to none. r²SCAN+rVV10 (cutoff 510 eV) chose the structures. PBEsol (510 eV) and rev-vdW-DF2 (510 eV) relaxed those again wherever they give a value, with no wider search. All are on r²SCAN+rVV10's lattice. HSE06+D3(BJ) (510 eV) gives single points on r²SCAN+rVV10's structures. In the DFT code each final energy had a search for lower electronic states with collinear spins, which doesn't try every magnetic order. There is no spin–orbit, zero-point or thermal term, and no vibrations were calculated. The free atom is in each method's lowest state, which needn't be the real atom's.", "search": "The learned potentials PET-MAD-S v1.6.0 and PET-OMat-S v1.0.0 (with D3) and a third one relaxed 450 random, grown and altered starts, and any that split or came within 4.3 Å of its periodic image was dropped. r²SCAN+rVV10 at 450 eV on a 1×1 k-mesh shifted off Γ began to relax 18 of their low structures, and went on with 8, of which 4 had the full settings. A potential also chose some of the relaxations' steps, but every structure here ends on DFT's own forces (at most 0.06 eV/Å, or 0.08 in the other relaxed methods).", "definitions": "A cluster is heaped if an atom sits on top of others, or stands over 1.2 Å above one and clearly further from the slab, so an upright one counts. Any other is called flat, and can be tilted, puckered or even three-dimensional. Either may be a saddle. One under which a bond of the slab has parted counts apart, as reacted. Reactions, alloying and defects weren't searched for. But for their difference, the energies are of the lower of flat and heaped, and a positive binding is a gain.", "known_errors": "This method missed our own marks against measurements. In r²SCAN+rVV10, dimers' binding on metals had a median error of 47% (0.09 eV; always guessing the measured median gives 34%), too strong in 6 of 14, with the right sign in 10 of 11 changes over 0.1 eV. Lone atoms' binding, nearly all on metals, had a median error of 26% (0.53 eV; always guessing the measured median gives 15%), too strong in 21 of 26, with the right sign in 48 of 62 changes over 0.1 eV. Whether the flat cluster of six is the lower gave the observed wetting in 50 of 59 pairs, and wrongly said 'wets' in 9 and 'does not wet' in 0, while guessing that metals alone are wetted gets 50. No nitride, silica or passivated face was among these. A search of twice the effort from another seed, on 25 random pairs of this sort, ended over 0.1 eV lower for 8 of 129 structures and as much higher for 1 (by at most 1.2 eV, or 11% of that one's binding against free atoms). It found 6 forms that the first hadn't, and missed 3. With a denser mesh (and a metal one layer thicker) or a wider sheet, the binding per atom of 12 clusters of four against free atoms moved by at most 0.09 eV (2%). Heaped less flat moved by at most 0.11 eV (10% of its mean size), but for one case whose new search missed the lowest heap, by 2.0 eV.", "note": "Its flat form's atoms differ in height by 0.9 Å, so that form isn't a level layer.", "energies_eV": {"heaped less flat, for the whole cluster (positive if flat is lower)": {"r²SCAN+rVV10": 0.56, "PBEsol": 0.5, "rev-vdW-DF2": 0.39, "HSE06+D3(BJ)": 0.8}, "binding per atom, against lone adatoms": {"r²SCAN+rVV10": 0.62, "PBEsol": 0.72, "rev-vdW-DF2": 0.63, "HSE06+D3(BJ)": 0.59}, "binding of the last atom, against a lone adatom": {"r²SCAN+rVV10": 0.75, "PBEsol": 0.85, "rev-vdW-DF2": 0.75}, "energy per atom over the bulk metal": {"r²SCAN+rVV10": 1.02, "PBEsol": 0.96, "rev-vdW-DF2": 0.83}, "binding per atom, against free atoms": {"r²SCAN+rVV10": 3.12, "PBEsol": 3.11, "rev-vdW-DF2": 2.77, "HSE06+D3(BJ)": 2.77}, "binding against two clusters, of 2 and 2 atoms": {"r²SCAN+rVV10": 0.87, "PBEsol": 0.9, "rev-vdW-DF2": 0.54, "HSE06+D3(BJ)": 0.56}}, "agreement_on_the_sign": {"heaped less flat, for the whole cluster (positive if flat is lower)": "all 4 methods agree", "binding per atom, against lone adatoms": "all 4 methods agree"}, "structures_in_r²SCAN+rVV10": {"surface_cell_ang": [[10.56, 0.0], [-4.69, 8.77]], "flat": {"shape": "planar", "raised_atoms": 0, "distances_between_neighbours_ang": [2.26, 2.34, 2.36, 2.57, 2.96], "each_atom's_nearest_in_the_slab_ang": ["N 2.11, Al 2.26", "Al 2.56", "N 1.92", "N 2.02"], "heights_over_the_clean_slab's_highest_atom_but_H_ang": [1.92, 2.35, 1.5, 1.58], "largest_move_of_a_slab_atom_but_H_ang": 0.33, "bader_charge_e": -0.34, "atoms'_Hirshfeld_moments_muB": [0.0, 0.0, 0.0, 0.0], "moment_of_the_cell_muB": 0.0, "highest_filled_and_lowest_empty_level_on_the_mesh_from_the_vacuum_eV": [-4.35, -2.87], "binding_within_the_cluster_lifted_off_and_frozen_eV": 6.18, "binding_of_that_frozen_cluster_to_the_slab_eV": 6.3, "distance_to_its_periodic_image_ang": 6.5, "atoms_from_its_middle_ang": ["Cu -1.97 0.80 0.08", "Cu 0.33 0.73 0.51", "Cu 2.19 -0.21 -0.34", "Cu -0.55 -1.32 -0.26"], "nearest_slab_atoms_ang": ["N 2.80 -1.25 -1.83", "N -0.01 -2.59 -1.73", "N -2.34 1.71 -1.78", "Al -1.44 0.11 -2.00", "Al 1.22 1.60 -1.72", "Al 1.10 -1.36 -2.65", "Al 3.86 0.09 -2.62", "Al -1.67 -2.86 -2.62", "N 0.23 0.30 -2.76", "N 2.92 1.73 -2.66", "N -2.53 -1.19 -2.76"]}, "heaped": {"shape": "three-dimensional", "raised_atoms": 1, "distances_between_neighbours_ang": [2.3, 2.31, 2.35, 2.42, 2.42, 2.53], "each_atom's_nearest_in_the_slab_ang": ["N 1.87", "N 1.87", "N 4.11", "Al 2.64, Al 2.64"], "heights_over_the_clean_slab's_highest_atom_but_H_ang": [1.74, 1.74, 3.72, 2.1], "largest_move_of_a_slab_atom_but_H_ang": 0.25, "bader_charge_e": -0.22, "atoms'_Hirshfeld_moments_muB": [0.0, 0.0, 0.0, 0.0], "moment_of_the_cell_muB": 0.0, "highest_filled_and_lowest_empty_level_on_the_mesh_from_the_vacuum_eV": [-4.29, -3.32], "binding_within_the_cluster_lifted_off_and_frozen_eV": 6.04, "binding_of_that_frozen_cluster_to_the_slab_eV": 5.87, "distance_to_its_periodic_image_ang": 8.0, "atoms_from_its_middle_ang": ["Cu -0.78 -1.05 -0.59", "Cu 1.30 0.07 -0.59", "Cu 0.20 -0.37 1.39", "Cu -0.72 1.35 -0.22"], "nearest_slab_atoms_ang": ["N -0.92 -1.59 -2.37", "N 1.83 -0.12 -2.37", "Al 0.22 2.67 -2.30", "Al -2.35 1.30 -2.30", "Al 0.14 -0.27 -3.20", "Al -0.07 -3.18 -2.50", "Al 2.68 -1.71 -2.50", "N -0.73 1.37 -3.27", "Al 2.92 1.20 -3.11", "Al -2.62 -1.76 -3.11"]}}, "states_in_HSE06+D3(BJ)": {"flat": {"moment_of_the_cell_muB": 0.0, "highest_filled_and_lowest_empty_level_on_the_mesh_from_the_vacuum_eV": [-4.42, -2.45]}, "heaped": {"moment_of_the_cell_muB": 0.0, "highest_filled_and_lowest_empty_level_on_the_mesh_from_the_vacuum_eV": [-4.31, -2.9]}, "clean slab": {"band_edges_from_the_vacuum_on_a_2x2_mesh_through_Gamma_eV": [-6.3, -2.43]}, "D3's_part_of_heaped_less_flat_which_can_jump_with_coordination_eV": 0.22}, "lone_adatom": {"binding_against_the_free_atom_eV": {"r²SCAN+rVV10": 2.49, "PBEsol": 2.39, "rev-vdW-DF2": 2.14, "HSE06+D3(BJ)": 2.18}, "in_r²SCAN+rVV10": {"each_atom's_nearest_in_the_slab_ang": ["N 1.90"], "heights_over_the_clean_slab's_highest_atom_but_H_ang": [1.51], "largest_move_of_a_slab_atom_but_H_ang": 0.24, "bader_charge_e": -0.11, "atoms'_Hirshfeld_moments_muB": [0.5], "moment_of_the_cell_muB": 1.0, "highest_filled_and_lowest_empty_level_on_the_mesh_from_the_vacuum_eV": [-4.67, -3.33]}}, "free_atom's_unpaired_electrons": {"r²SCAN+rVV10": 1.0, "PBEsol": 1.0, "rev-vdW-DF2": 1.0, "HSE06+D3(BJ)": 1.0}, "bulk_metal_cohesive_energy_eV": {"r²SCAN+rVV10": 4.14, "PBEsol": 4.08, "rev-vdW-DF2": 3.6}, "clean_slab_in_r²SCAN+rVV10": {"band_edges_from_the_vacuum_on_a_2x2_mesh_through_Gamma_eV": [-5.83, -2.68]}, "other_runs": "Those of the lone adatom, the clean slab and the other references are in this pair's record of two atoms, and each smaller cluster's in its own.", "run_times": ["relaxations with a learned potential, and not DFT, 5 runs (100 atoms): 1 to 19 s each on one shared H100.", "search for a cluster's structures on the learned potential PET-MAD-S v1.6.0 (100 atoms): 516 s on 8 vCPUs (AMD EPYC).", "search for a cluster's structures on the learned potential PET-OMat-S v1.0.0 (100 atoms): 229 s on 8 vCPUs (Intel Xeon).", "r²SCAN+rVV10 points of a first look at a cluster, in the DFT code, 8 runs (100 atoms): 83 to 192 s each on 8 vCPUs (AMD EPYC, Intel Xeon).", "r²SCAN+rVV10 points of a first look at a cluster (first steps chosen on PET-MAD-S v1.6.0, corrected to them), in the DFT code, 7 runs (100 atoms): 90 to 219 s each on 8 vCPUs (AMD EPYC).", "r²SCAN+rVV10 points of a first look at a cluster (first steps chosen on PET-OMat-S v1.0.0, corrected to them), in the DFT code, 3 runs (100 atoms): 89 to 131 s each on 8 vCPUs (AMD EPYC, Intel Xeon).", "r²SCAN+rVV10 points that relax a cluster, in the DFT code, 3 runs (100 atoms): 42 to 56 s each on 8 vCPUs (AMD EPYC).", "r²SCAN+rVV10 points that relax a cluster (first steps chosen on PET-MAD-S v1.6.0, corrected to them), in the DFT code, 3 runs (100 atoms): 57 to 139 s each on 8 vCPUs (AMD EPYC).", "r²SCAN+rVV10 points that relax a cluster (first steps chosen on PET-OMat-S v1.0.0, corrected to them), in the DFT code (100 atoms): 53 s on 8 vCPUs (AMD EPYC).", "r²SCAN+rVV10 points that relax a cluster, with the search for lower states (first steps chosen on PET-MAD-S v1.6.0, corrected to them), in the DFT code, 2 runs (100 atoms): 182 to 256 s each on 16 vCPUs (AMD EPYC).", "r²SCAN+rVV10 points that relax a cluster, with the search for lower states (first steps chosen on PET-OMat-S v1.0.0, corrected to them), in the DFT code, 2 runs (100 atoms): 233 to 310 s each on 16 vCPUs (AMD EPYC).", "PBEsol points that relax a cluster, with the search for lower states (first steps chosen on PET-MAD-S v1.6.0, corrected to them), in the DFT code (100 atoms): 90 s on 16 vCPUs (AMD EPYC).", "rev-vdW-DF2 points that relax a cluster, with the search for lower states (first steps chosen on PET-MAD-S v1.6.0, corrected to them), in the DFT code (100 atoms): 128 s on 16 vCPUs (AMD EPYC).", "HSE06+D3(BJ) single point of a cluster on its slab, with the search for lower states, in the DFT code, 2 runs (100 atoms): 34 to 44 s each on one H200.", "r²SCAN+rVV10 single points of a cluster lifted off its slab, with the search for lower states, in the DFT code, 2 runs (4 atoms): 91 to 188 s each on 8 vCPUs (AMD EPYC).", "PBEsol points that relax a cluster, with the search for lower states (first steps chosen on PET-OMat-S v1.0.0, corrected to them), in the DFT code (100 atoms): 183 s on 16 vCPUs (AMD EPYC).", "rev-vdW-DF2 points that relax a cluster, with the search for lower states (first steps chosen on PET-OMat-S v1.0.0, corrected to them), in the DFT code (100 atoms): 133 s on 16 vCPUs (AMD EPYC)."]}